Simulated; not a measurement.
{"formula": "La6Mg23As", "space_group": "Fm-3m", "property": "orbital make-up of the electronic states", "method": {"name": "r²SCAN, with Löwdin's projections of the states", "program": "our DFT code", "known_error": "In our tests on 61 crystals, our DFT code and VASP agreed within 0.05 eV on a centre and 1 point on a share nine times in ten, but another choice of orbitals often changes a share by 10 to 60% of itself, and typically moves a centre by 0.1 eV, or by 0.3 for an early metal's d and 0.7 for a metal's p."}, "notes": ["Our DFT code projects the states on free atoms' orbitals, made orthogonal by Löwdin's method, and our own script averages over energy, so counts and shares are approximate.", "A shell's centre is the mean energy of the middle 80% of its filled states, over all its element's atoms, and its marks are the means around their 10% and 90% points. Its count includes its share of the bonds, so a formally empty shell has one too.", "Energies are from the Fermi level, and states are counted down to −12 eV, or −17 for La 5d, As 4s and As 4p. A shell may have gaps between its marks, so its centre is a mean and needn't be a level. Weight in a distant band can pull a mark far out, and the centre too.", "Densities of states are of both spins, and are converged to about 5%, except beside narrow peaks and in dips. Those at the Fermi level are averaged over about 0.1 eV, so beside a steep edge they take in its tail.", "The d shell of La is wide enough to take in part of the neighbours' states, so its weight in the filled states and at the Fermi level can be too high.", "The f shell of La is empty in the free atom, so its count is mixed in from other states, and its weight in the filled states and at the Fermi level depends much on the projection."], "caution": "Some of these results are doubtful; see the notes after them.", "structure": {"cell": {"a": 14.652}, "sites": [["La", "24e", 0.2935, 0, 0], ["Mg", "4a", 0, 0, 0], ["Mg", "24d", 0, 0.25, 0.25], ["Mg", "32f", 0.1226, 0.1226, 0.1226], ["Mg", "32f", 0.3272, 0.3272, 0.3272], ["As", "4b", 0.5, 0.5, 0.5]], "relaxed_in": "r²SCAN", "starting_structure": "a guess, made by putting other elements into another crystal's structure, and relaxing or resizing it with learned potentials"}, "values": {"filled_shells": {"La 5d": {"electrons_per_atom": 2.8, "centre_eV": -1.34, "lower_mark_eV": -3.4, "upper_mark_eV": -0.2}, "La 4f": {"electrons_per_atom": 0.1, "centre_eV": -1.07, "lower_mark_eV": -2.8, "upper_mark_eV": -0.1}, "As 4s": {"electrons_per_atom": 1.5, "centre_eV": -10.39, "lower_mark_eV": -10.4, "upper_mark_eV": -9.8}, "As 4p": {"electrons_per_atom": 3.7, "centre_eV": -2.55, "lower_mark_eV": -3.1, "upper_mark_eV": -1.6}}, "states_at_the_fermi_level_per_eV_per_atom": 0.68, "mean_states_per_eV_per_atom_in_ranges_from_the_fermi_level": {"−1.5 to 0 eV": 0.57, "−0.3 to 0 eV": 0.55, "0 to 0.3 eV": 0.56, "0 to 1.5 eV": 0.64}, "shares_at_the_fermi_level_percent": {"La 5d": 47, "La 4f": 3, "the rest": 50}, "states_at_the_fermi_level_per_eV_per_atom_of_its_element": {"La 5d": 1.59, "La 4f": 0.1, "As 4s": 0.009, "As 4p": 0.053}}, "ground_state": {"method": "r²SCAN", "program": "our DFT code", "energy_above_hull_meV_per_atom": 0, "magnetic_order": "none"}, "notes_on_the_results": {"notes": ["Within 1.5 eV of the Fermi level the density of states, per eV and atom and averaged over about 0.1 eV, is highest (1.04) at the upper end of that range. Within 1.5 eV of the Fermi level it is lowest (0.34) at −1.20 eV.", "The rest of the states lies in shells that aren't named, such as most elements' outer s, or in no orbital, as between the atoms. At the Fermi level it is so large that the named shells are a poor description. Most metals' empty p shells aren't projected on, so their neighbours' counts and shares take in part of that weight."]}, "run_times": {"this_property": ["Our DFT code, r²SCAN single point with density of states (30 atoms, 5×5×5 k-mesh, 8×8×8 k-mesh for the density of states): 83 s on 16 vCPUs (Intel Xeon)."]}}